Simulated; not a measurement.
{"reaction": "SiF4 + Al(CH3)3 → SiF3CH3 + Al(CH3)2F", "what": "Exchange of ligands in the gas: F on Si changes places with CH3 on the Al of Al(CH3)3.", "about": "One reaction of two uncharged molecules in the gas. The first is a precursor for atomic layer or chemical vapour deposition, a fragment of one or the product of its earlier exchanges, and the other a co-reactant, etchant, by-product or radical that it may meet. Such reactions run where doses overlap, and are only analogues of those on a surface. The reaction was listed by rule, so the same pair may react faster in another way, and its molecules may never have been made. Each is taken as a monomer, though some, such as BH3 and many of Al's, dimerise. Formulas show which atoms are joined, and no multiple bonds.", "method": {"program": "PySCF 2.15.1, in Gaussian basis sets with density fitting. Elements beyond Kr have scalar-relativistic core potentials, and lighter ones no relativity.", "search": "The learned potential OrbMol-v2 searched each molecule's shapes, conformers and spins. It sought the path from random guesses with the bonds half made, and by drawing the free molecules together, and followed each saddle down on both sides. Isomers of one complex are taken to interconvert freely.", "structures": "The lowest few forms of each molecule and the lowest path's saddles were relaxed in ωB97X-D3(BJ), in def2-TZVP with def2-SVP on C and H. So were that path's intermediates, and the reactants' complex and the deepest one where the potential binds them by over 34 kJ/mol, in one whole spin. That functional also gave the harmonic vibrations (by finite differences), the dipoles, the Mayer bond orders and the Hirshfeld charges, whose free atoms are spherical, spin-restricted Hartree–Fock ones.", "energies": "Single points on those structures in def2-TZVPD, with no counterpoise correction. ωB97M-V is the main method, and each molecule has the spin that is lowest in it. Open shells are unrestricted, and so is a singlet saddle, pair's complex or molecule with a partly filled d shell, where ωB97X-D3(BJ) finds that lower. Those states were tested for stability only in that functional, from which the others start. The d⁰ molecules of Cr, Ru and Os were tested too, unless a doubt says otherwise, but are taken as open shells only where all four functionals prefer that by 8 kJ/mol or more, since exact exchange favours it. Other singlet molecules are restricted and untested. r²SCAN has no exact exchange, and usually puts barriers too low. Spin–orbit coupling is left out, but for the levels of free O, OH and halogen atoms, which are from separate first-order PBE0 runs in our DFT code.", "CCSD(T)": "On restricted Hartree–Fock orbitals with a frozen core, in def2-TZVPP, plus MP2's change on going to def2-QZVPP. It isn't extrapolated to a complete basis. Transition metals' outer s and p shells, and the d shells of Ga to Br and In to I, are correlated in these valence bases with no counterpoise correction, which overbinds their saddles and complexes (by up to 26 kJ/mol, or 39%, in a few tests in MP2).", "thermal_terms": "Ideal gases at 1 bar, of rigid rotors with unscaled harmonic vibrations, each in one conformer. The entropy of modes under about 100 cm⁻¹ is damped by Grimme's formula. All the methods share these terms.", "rates": "Transition-state theory from the free reactants over each saddle, with Eckart's tunnelling. That is in series with their meeting, as hard spheres 5 Å across, and with the products' parting, by detailed balance with such a meeting (or for a single product, with its falling apart at kT/h). They're forward rates, in the limit of high pressure, with any complex in a steady state. An error of 10 kJ/mol changes one eightfold at 300 °C. The shared entropies' error can be tenfold too, and isn't in the spread."}, "known_errors": ["Against measurements on small molecules, ωB97M-V missed three of our five marks. Its reaction enthalpies are off by 7 kJ/mol on average (8%) in 27 cases with no transition metal, which passed, and by 20 (24%) in 14 with one, which missed. Its 16 rates of abstraction are off threefold on average, which passed. Its 12 other rates are off twentyfold, and their changes between like cases by 106%, which missed. The worst are its only two of transition metals: Ti(NMe2)4 with NH3 is ten million times too slow, for no known reason, and Fe(CO)4 with H2, which changes spin, 20,000 times too fast. Its 20 activation energies are off by 7 kJ/mol (42%), which missed. In that order CCSD(T), which lacks that Ti case, is off by 6%, 16%, elevenfold, eightfold and 21%. Four more cases have no calculated rate. Nearly all the rates are of silanes and germanes, and none is of Mo, W, Ru, Rh or Ir, nor of an exchange between centres, a silylation, an addition to an oxo or a transfer of O.", "In 47 random cases with a rate, most of them small, a separate search from other random starts gave one over ten times higher in 1 (2%), by 300,000 times, and over ten times lower in 2.", "DFT refines only the potential's lowest saddle for a stage, unless that fails. "], "molecules": {"SiF4": {"spin": "singlet", "reacting_bonds": ["Si–F 1.57 Å, order 1.20"], "charges_e": ["Si +0.69"], "dipole_D": 0.0, "symmetry_number": 12}, "Al(CH3)3": {"spin": "singlet", "reacting_bonds": ["Al–C 1.96 Å, order 1.05"], "dipole_D": 0.01, "symmetry_number": 6}, "SiF3CH3": {"spin": "singlet", "reacting_bonds": ["Si–C 1.83 Å, order 1.18"], "charges_e": ["Si +0.59"], "dipole_D": 2.43, "symmetry_number": 3}, "Al(CH3)2F": {"spin": "singlet", "reacting_bonds": ["Al–F 1.67 Å, order 1.06"], "charges_e": ["Al +0.65"], "dipole_D": 1.97, "symmetry_number": 2}}, "reaction_enthalpy_at_298_K_kJ_mol": {"ωB97M-V": -73.2, "PW6B95-D3(BJ)": -73.6, "PBE0-D3(BJ)": -73.1, "r²SCAN-D4": -71.6, "CCSD(T)": -67.8, "range": "5.8 kJ/mol, 8% of their mean size", "signs": "agree"}, "of_which_zero_point_kJ_mol": 3.1, "reaction_entropy_at_298_K_J_mol_K": 18.6, "ωB97M-V_reaction_free_energy_at_1_bar_kJ_mol": {"100 °C": -80.4, "200 °C": -82.6, "300 °C": -84.9, "400 °C": -87.2}, "paths": [{"whole_spin": "singlet", "tries": 128, "path": "The lowest found. A lower one may exist.", "stages": [{"imaginary_mode_cm-1": "177i", "enthalpy_over_the_free_reactants_at_298_K_kJ_mol": {"ωB97M-V": 22.1, "PW6B95-D3(BJ)": 20.1, "PBE0-D3(BJ)": 23.2, "r²SCAN-D4": 16.9, "CCSD(T)": 34.4, "range": "17.5 kJ/mol, 75% of their mean size", "signs": "agree"}, "of_which_zero_point_kJ_mol": 7.6, "entropy_at_298_K_J_mol_K": -169.9, "parting": ["Si–F 1.66 Å, order 0.85", "Al–C 2.02 Å, order 0.78"], "forming": ["Si–C 2.43 Å, order 0.41", "Al–F 1.96 Å, order 0.36"], "charge_on_the_first_reactants_atoms_e": -0.02, "structure_Å": "F 0.00 0.00 0.00; Si -1.56 -0.57 -0.03; F -2.58 0.16 -0.98; F -1.20 -1.83 -0.95; F -2.02 -1.32 1.28; Al -0.06 1.38 1.39; C 0.73 2.96 0.59; H 1.82 2.86 0.48; H 0.31 3.17 -0.41; H 0.56 3.85 1.21; C 0.63 0.44 2.95; H 0.08 -0.50 3.16; H 0.56 1.06 3.86; H 1.69 0.17 2.83; C -2.08 1.44 1.23; H -1.98 1.96 2.21; H -2.35 2.21 0.49; H -2.96 0.82 1.42"}], "lowest_complexes_found": [{"what": "the products' complex", "enthalpy_over_the_free_reactants_at_298_K_kJ_mol": {"ωB97M-V": -117.1, "PW6B95-D3(BJ)": -116.3, "PBE0-D3(BJ)": -112.7, "r²SCAN-D4": -117.5, "range": "4.8 kJ/mol, 4% of their mean size", "signs": "agree"}, "entropy_at_298_K_J_mol_K": -130.6, "parting": ["Si–F 2.91 Å, order 0.05", "Al–C 3.89 Å, order 0.00"], "forming": ["Si–C 1.82 Å, order 1.20", "Al–F 1.69 Å, order 0.93"], "other_bonds_between_the_two": ["F–Al 2.08 Å, order 0.26"], "charge_on_the_first_reactants_atoms_e": -0.15}]}], "rates": {"°C": [100, 200, 300, 400], "log10_rate_constant_cm3_per_molecule_and_s": {"ωB97M-V": [-18.4, -17.5, -16.9, -16.4], "PW6B95-D3(BJ)": [-18.1, -17.3, -16.7, -16.3], "PBE0-D3(BJ)": [-18.5, -17.6, -17.0, -16.5], "r²SCAN-D4": [-17.6, -16.9, -16.4, -16.0], "CCSD(T)": [-20.1, -18.9, -18.0, -17.4], "range": [2.5, 2.0, 1.6, 1.4]}, "ωB97M-V_log10_chance_per_collision": [-8.9, -8.1, -7.5, -7.1], "ωB97M-V_limited_at_300_°C_by": "a saddle", "ωB97M-V_tunnelling_factor_at_the_highest_saddle": [1.0, 1.0, 1.0, 1.0]}, "run_times": ["search over shapes, conformers and spins, with the learned potential OrbMol-v2, 4 runs (5 to 13 atoms): 18 to 26 s each on 4 vCPUs (AMD EPYC).", "ωB97X-D3(BJ) relaxations and vibrations, and single points in four functionals, in PySCF, 2 runs (5 to 8 atoms): 58 to 91 s each on 8 vCPUs (AMD EPYC).", "ωB97X-D3(BJ) relaxations and vibrations, and single points in four functionals, in PySCF, 2 runs (10 to 13 atoms): 127 to 320 s each on 4 vCPUs (AMD EPYC).", "search for a reaction's path, with the learned potential OrbMol-v2, 2 runs (18 atoms): 341 to 481 s each on 16 vCPUs (AMD EPYC, Intel Xeon).", "ωB97X-D3(BJ) saddle search and vibrations, and single points in four functionals, in PySCF (18 atoms): 1,884 s on 8 vCPUs (AMD EPYC).", "ωB97X-D3(BJ) relaxation of a complex, its vibrations, and single points in four functionals, in PySCF (18 atoms): 1,319 s on 8 vCPUs (AMD EPYC).", "CCSD(T) in a triple-zeta basis, and MP2 in that and a quadruple-zeta one, in PySCF (18 atoms): 3,504 s on 32 vCPUs (AMD EPYC).", "CCSD(T) in a triple-zeta basis, and MP2 in that and a quadruple-zeta one, in PySCF, 4 runs (5 to 13 atoms): 86 to 398 s each on 8 vCPUs (AMD EPYC)."]}